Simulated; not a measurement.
{"property": "segregation of a dopant, solute or vacancy to a planar fault", "host": "CdS", "host_structure": "wurtzite", "fault": "I2 stacking fault on (0 0 0 1)", "guest": "Hg on a site of Cd, neutral", "series": ["Guests on sites of Cd at the I2 stacking fault on (0 0 0 1) in wurtzite CdS"], "definition": "A segregation energy is that of the cell with the guest at a site, less that with it at the reference, 13.1 Å from the fault's middle. A negative one means that the fault binds the guest. The record is for this charge alone, which needn't be the stable one.", "method": "r²SCAN, with plane waves and PAW, in a fixed periodic cell of 192 sites, in which the faults lie 27 Å apart and the guest 14.4 Å from its images. The learned potential PET-MAD, which knows no charge, relaxed 20 starts, with the guest or its neighbours pushed off each site. r²SCAN relaxed every atom, from each ideal site, shaken and without symmetry. The plane waves faded out smoothly about a cutoff of 390 eV, with Gaussian smearing of 0.01 eV, and energies are taken to zero width. The k-mesh was 2×2×1, shifted off Γ. The DFT code's search for lower electronic states ran on each final structure, and included magnetic ones. HSE06 and PBEsol repeated the main sites as single points on r²SCAN's structures, at 330 and 330 eV. The structures were scaled by 0.991 for PBEsol, which brings the pure host to that functional's own volume. There is no spin–orbit coupling, and no vibration or temperature. Neighbours are listed out to 3.10 Å, or to 1.22 times the nearest one's distance if that is more.", "known_errors": "No segregation energy has been checked against a measurement. Wider or longer cells moved ten guests' energies by 0.003 eV (3%) on average, and at most by 0.019. A search with about three times the starts, and harder shakes, changed one of 32 cases drawn at random by over 0.01 eV: an interstitial H, by 0.08. None of those guests had a lone pair.", "segregation_energy_on_the_site_nearest_the_fault's_middle_eV": {"r2SCAN": -0.011, "HSE06": -0.01, "PBEsol": -0.009}, "agreement": "A method is within 0.01 of zero, so the sign is unsure. They span 0.002, or 20% of their mean size.", "sites": [{"height_ang": 0.42, "segregation_energy_eV": {"r2SCAN": -0.011, "HSE06": -0.01, "PBEsol": -0.009}, "r2SCAN": {"without_the_guest": {"stacking": "cubic", "neighbours_ang": "3 S at 2.545, 1 S at 2.550", "bader_charge_e": 0.94}, "neighbours_ang": "3 S at 2.566, 1 S at 2.579", "move_off_the_site_ang": 0.01, "bader_charge_e": 0.6, "gap_on_a_mesh_that_misses_the_band_edges_eV": 2.14}}, {"height_ang": -2.97, "segregation_energy_eV": {"r2SCAN": -0.003, "HSE06": -0.003, "PBEsol": -0.003}, "r2SCAN": {"without_the_guest": {"stacking": "cubic", "neighbours_ang": "3 S at 2.544, 1 S at 2.550", "bader_charge_e": 0.94}, "neighbours_ang": "4 S at 2.568", "move_off_the_site_ang": 0.01, "bader_charge_e": 0.6, "gap_on_a_mesh_that_misses_the_band_edges_eV": 2.15}}, {"height_ang": 3.8, "segregation_energy_eV": {"r2SCAN": -0.008}, "r2SCAN": {"without_the_guest": {"stacking": "hexagonal", "neighbours_ang": "4 S at 2.547", "bader_charge_e": 0.94}, "neighbours_ang": "3 S at 2.567, 1 S at 2.577", "move_off_the_site_ang": 0.01, "bader_charge_e": 0.6, "gap_on_a_mesh_that_misses_the_band_edges_eV": 2.15}}, {"height_ang": 10.57, "segregation_energy_eV": {"r2SCAN": 0.0}, "r2SCAN": {"without_the_guest": {"stacking": "hexagonal", "neighbours_ang": "4 S at 2.546", "bader_charge_e": 0.95}, "neighbours_ang": "4 S at 2.567", "move_off_the_site_ang": 0.01, "bader_charge_e": 0.6, "gap_on_a_mesh_that_misses_the_band_edges_eV": 2.17}}, {"height_ang": -13.12, "role": "the reference", "stands_at_eV": 0.0, "r2SCAN": {"without_the_guest": {"stacking": "hexagonal", "neighbours_ang": "4 S at 2.546", "bader_charge_e": 0.95}, "neighbours_ang": "4 S at 2.567", "move_off_the_site_ang": 0.01, "bader_charge_e": 0.6, "gap_on_a_mesh_that_misses_the_band_edges_eV": 2.17}}], "change_in_the_fault's_energy_for_each_percent_of_those_sites_mJ_per_m2": {"about": "It's an estimate for dilute guests spread at random, with no segregation. One part sums the energies on the 3 atomic planes of Cd nearest the fault, and is uncertain by about 0.2, from the reference alone. The other is from the fault's own stress, as each per cent changes the lattice by +0.008%, taken as alike along all axes.", "r2SCAN": -0.2, "its_parts": {"from_the_sites": -0.2, "from_the_lattice": 0.0}}, "relaxation_volume_at_the_reference_from_the_cell's_pressure_r2SCAN_ang3": 1.3, "clean_fault_r2SCAN": {"energy_mJ_per_m2": 12.5, "expansion_along_the_normal_ang": 0.011, "volume_for_each_site_ang3": 25.41}, "perfect_crystal_r2SCAN": {"space_group": "P6_3mc (186)", "unstrained_cell_to_which_the_indices_refer": {"a_ang": 4.164, "b_ang": 4.164, "c_ang": 6.765, "alpha": 90.0, "beta": 90.0, "gamma": 120.0}, "bulk_modulus_at_fixed_shape_and_sites_GPa": 60, "unstrained_gap_eV": 1.64}, "structures_r2SCAN": {"about": "The atoms are those nearest the guest, in Å from it, with z along the fault's normal.", "cell_ang": [[12.492, -7.212, 0.0], [0.0, 14.424, 0.0], [-2.082, -1.202, 27.071]], "at_a_height_of_0.42_ang": ["Hg 0.000 0.000 0.000", "S -2.101 -1.213 -0.834", "S 0.001 2.427 -0.834", "S 2.102 -1.213 -0.834", "S 0.000 -0.001 2.579", "Cd -2.082 -1.202 -3.383", "Cd 0.001 2.404 -3.383", "Cd 2.083 -1.202 -3.383", "Cd -2.085 1.204 3.399", "Cd 0.000 -2.408 3.399", "Cd 2.085 1.203 3.399", "Cd 2.088 3.609 0.013", "Cd -2.081 -3.612 0.013", "Cd -4.169 0.004 0.013", "Cd -2.087 3.609 0.013", "Cd 4.170 0.003 0.013", "Cd 2.082 -3.612 0.013"], "at_the_reference": ["Hg 0.000 0.000 0.000", "S 2.098 1.211 -0.850", "S 0.000 -2.423 -0.850", "S -2.098 1.211 -0.850", "S 0.000 0.000 2.568", "Cd 2.089 1.205 3.378", "Cd 0.000 -2.412 3.378", "Cd -2.088 1.205 3.378", "Cd 0.000 -2.403 -3.399", "Cd -2.081 1.201 -3.399", "Cd 2.081 1.201 -3.399", "Cd 2.081 3.610 -0.007", "Cd 4.167 -0.004 -0.007", "Cd 2.087 -3.607 -0.007", "Cd -4.167 -0.004 -0.007", "Cd -2.080 3.610 -0.007", "Cd -2.086 -3.608 -0.007", "S 0.000 0.000 -4.230"]}, "run_times": ["r²SCAN relaxation of the perfect crystal, in the DFT code (4 atoms): 13 s on 8 vCPUs (AMD EPYC).", "r²SCAN relaxation of a fault, with single points of it and of the perfect crystal, in the DFT code (16 atoms): 48 s on 16 vCPUs (AMD EPYC).", "a search of a guest's sites and forms on the learned potential PET-MAD (192 atoms): 120 s on 16 vCPUs (AMD EPYC).", "r²SCAN runs of the wide cell without a guest, in the DFT code, 2 runs (192 atoms): 67 to 212 s each on 16 vCPUs (Intel Xeon).", "r²SCAN relaxation and single point of a guest at one site, in the DFT code, 5 runs (192 atoms): 555 to 1,251 s each on 16 vCPUs (AMD EPYC, Intel Xeon, Intel Xeon 6975P-C).", "HSE06 single points on r²SCAN's structures, in the DFT code (192 atoms): 87 s on one H100.", "PBEsol search for the perfect crystal's volume, in the DFT code (4 atoms): 5 s on 8 vCPUs (AMD EPYC).", "PBEsol single points on r²SCAN's structures, in the DFT code, 3 runs (192 atoms): 320 to 497 s each on 16 vCPUs (Intel Xeon, Intel Xeon Platinum 8488C)."]}